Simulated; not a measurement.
{"material": "YCo2B2", "structure_type": "space group I4/mmm", "space_group": "I4/mmm (139)", "method": "Plane-wave PAW DFT, on a perfect, fully ordered crystal. r²SCAN, PBEsol and RPBE each relaxed it at 0 K within its space group, and searched its primitive cell for a lower electronic or magnetic state. Each keeps its own lattice. The main method is r²SCAN, whose lattice and moments any further method takes, with no such search. Spin–orbit coupling is left out unless it's named. The values are thermal means at 295 K over the interpolated bands' Fermi surface, of both spins. ρλ is the resistivity times the mean free path if every state has the same path, and at equal specularity and reflection a lower one usually means that walls and grain boundaries cost less. Its mean is that of the mean conductivity. The ballistic conductance is per area of the named plane. Sheets are counted in the double-zone scheme where the space group sticks bands together. These values have no lab check of their own.", "conventional_cell_by_method": {"r²SCAN": {"a_A": 3.5314, "c_A": 9.4233}, "PBEsol": {"a_A": 3.511, "c_A": 9.2806}, "RPBE": {"a_A": 3.5703, "c_A": 9.5142}}, "primitive_cell_in_r²SCAN": {"vectors_A": [[-1.7657, 1.7657, 4.7116], [1.7657, -1.7657, 4.7116], [1.7657, 1.7657, -4.7116]], "fractional_sites": [["Y", 0.0, 0.0, 0.0], ["Co", 0.75, 0.25, 0.5], ["Co", 0.25, 0.75, 0.5], ["B", 0.3451, 0.3451, 0.0], ["B", 0.6549, 0.6549, 0.0]]}, "by_method": {"r²SCAN": {"rho_lambda_1e-16_ohm_m2": {"along a": 18.2, "along c": 10.1, "mean": 14.4}, "ballistic_conductance_1e15_S_m2": {"(001)": 0.665, "(100)": 0.428, "(110)": 0.477, "(101)": 0.478, "(111)": 0.484, "mean over all planes": 0.523}, "area_of_both_spins_per_A2": 21.3, "mean_speed_1e5_m_s": 5.52, "states_per_eV_and_atom": 0.293}, "PBEsol": {"rho_lambda_1e-16_ohm_m2": {"along a": 18.1, "along c": 9.2, "mean": 13.7}, "ballistic_conductance_1e15_S_m2": {"(001)": 0.715, "(100)": 0.438, "(110)": 0.488, "(101)": 0.499, "(111)": 0.497, "mean over all planes": 0.548}, "area_of_both_spins_per_A2": 22.4, "mean_speed_1e5_m_s": 5.49, "states_per_eV_and_atom": 0.304}, "RPBE": {"rho_lambda_1e-16_ohm_m2": {"along a": 18.5, "along c": 10.0, "mean": 14.4}, "ballistic_conductance_1e15_S_m2": {"(001)": 0.666, "(100)": 0.422, "(110)": 0.472, "(101)": 0.475, "(111)": 0.48, "mean over all planes": 0.52}, "area_of_both_spins_per_A2": 21.2, "mean_speed_1e5_m_s": 5.2, "states_per_eV_and_atom": 0.318}, "r²SCAN with spin–orbit coupling": {"rho_lambda_1e-16_ohm_m2": {"along a": 18.3, "along c": 10.1, "mean": 14.4}, "ballistic_conductance_1e15_S_m2": {"(001)": 0.664, "(100)": 0.427, "(110)": 0.475, "(101)": 0.477, "(111)": 0.483, "mean over all planes": 0.521}, "area_of_both_spins_per_A2": 21.3, "mean_speed_1e5_m_s": 5.5, "states_per_eV_and_atom": 0.294}, "LAK": {"rho_lambda_1e-16_ohm_m2": {"along a": 17.6, "along c": 10.2, "mean": 14.2}, "ballistic_conductance_1e15_S_m2": {"(001)": 0.664, "(100)": 0.443, "(110)": 0.49, "(101)": 0.489, "(111)": 0.496, "mean over all planes": 0.529}, "area_of_both_spins_per_A2": 21.6, "mean_speed_1e5_m_s": 5.44, "states_per_eV_and_atom": 0.31}, "TASK": {"rho_lambda_1e-16_ohm_m2": {"along a": 18.1, "along c": 10.1, "mean": 14.3}, "ballistic_conductance_1e15_S_m2": {"(001)": 0.663, "(100)": 0.428, "(110)": 0.477, "(101)": 0.48, "(111)": 0.486, "mean over all planes": 0.524}, "area_of_both_spins_per_A2": 21.4, "mean_speed_1e5_m_s": 5.81, "states_per_eV_and_atom": 0.278}, "HSE06": {"rho_lambda_1e-16_ohm_m2": {"along a": 19.2, "along c": 10.7, "mean": 15.2}, "ballistic_conductance_1e15_S_m2": {"(001)": 0.631, "(100)": 0.399, "(110)": 0.456, "(101)": 0.451, "(111)": 0.463, "mean over all planes": 0.494}, "area_of_both_spins_per_A2": 20.1, "mean_speed_1e5_m_s": 6.79, "states_per_eV_and_atom": 0.242}}, "mean_rho_lambda": {"range_across_methods_as_percent_of_their_mean": 10.0, "over_copper's_in_the_same_functional": {"r²SCAN": 2.18, "PBEsol": 2.1, "RPBE": 2.08, "r²SCAN with spin–orbit coupling": 2.18, "LAK": 2.15, "TASK": 2.18, "HSE06": 2.31}}, "sheets_in_r²SCAN_at_0_K_with_at_least_1_percent_of_the_area": [{"copies": 1, "form": "closed, around holes", "percent_of_the_area": 84.0, "mean_speed_1e5_m_s": 5.75}, {"copies": 2, "form": "closed, around electrons", "percent_of_the_area": 10.0, "mean_speed_1e5_m_s": 4.33}, {"copies": 1, "form": "closed, around holes", "percent_of_the_area": 3.7, "mean_speed_1e5_m_s": 4.33}, {"copies": 1, "form": "closed, around holes", "percent_of_the_area": 2.4, "mean_speed_1e5_m_s": 4.61}], "percent_of_the_projected_states_within_0.1_eV_of_the_Fermi_level_in_r²SCAN": {"Y s": 1, "Y p": 1, "Y d": 23, "Co s": 1, "Co p": 2, "Co d": 49, "B s": 3, "B p": 21}, "run_times": ["r²SCAN relaxation of the crystal, with a search for lower electronic states, in the DFT code (5 atoms): 476 s on 32 vCPUs (Intel Xeon).", "PBEsol relaxation of the crystal, with a search for lower electronic states, in the DFT code (5 atoms): 262 s on 32 vCPUs (Intel Xeon).", "RPBE relaxation of the crystal, with a search for lower electronic states, in the DFT code (5 atoms): 241 s on 32 vCPUs (AMD EPYC 9755).", "r²SCAN Fermi surface, in the DFT code (5 atoms): 49 s on 16 vCPUs (Intel Xeon 6975P-C).", "PBEsol Fermi surface, in the DFT code (5 atoms): 43 s on 16 vCPUs (AMD EPYC 9755).", "RPBE Fermi surface, in the DFT code (5 atoms): 23 s on 16 vCPUs (AMD EPYC 9755).", "r²SCAN with spin–orbit coupling Fermi surface, in the DFT code (5 atoms): 78 s on 16 vCPUs (AMD EPYC 9755).", "LAK Fermi surface, in the DFT code (5 atoms): 24 s on 16 vCPUs (Intel Xeon 6975P-C).", "TASK Fermi surface, in the DFT code (5 atoms): 30 s on 16 vCPUs (Intel Xeon 6975P-C).", "HSE06 Fermi surface, in the DFT code (5 atoms): 57 s on 16 vCPUs (Intel Xeon 6975P-C)."]}